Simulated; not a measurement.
{"formula": "Ti5NbAl6", "space_group": "Immm", "property": "magnetic ordering temperature, exchange couplings and magnons", "method": {"name": "r²SCAN linear response, with a classical Monte Carlo", "program": "The DFT code and UppASD 6.0.2"}, "notes": ["The spins are turned slightly, with all the electrons free to relax, and the energy is mapped on E = −Σ J e·e over pairs of unit vectors, so a positive J favours parallel spins.", "The model leaves out anisotropy, which can hold a collinear order against a small gain.", "The Curie–Weiss temperature is much rougher than an ordering temperature, and can have the wrong sign where couplings compete.", "A coupling's neighbours are the number of such pairs that an atom of its first site has, on average.", "An element's sites are numbered as they come in the structure."], "caution": "Some of these results are doubtful; see the notes after them.", "values": {"curie_temperature_K": null, "mean_field_temperature_K": null, "curie_weiss_temperature_K": -12, "model_keeps_the_order": false, "magnon_bandwidth_meV": null, "mean_spins_with_what_they_induce_μB": {"Ti1": 0.58, "Ti2": 0.36, "Ti3": 0.68}, "chief_couplings": [{"pair": "Ti2–Ti3", "distance_Å": 2.81, "neighbours": 2, "spins": "opposed", "J_meV": 2.2}, {"pair": "Ti2–Ti3", "distance_Å": 4.09, "neighbours": 2, "spins": "opposed", "J_meV": -2.03}, {"pair": "Ti2–Ti3", "distance_Å": 6.29, "neighbours": 4, "spins": "opposed", "J_meV": -2.26}, {"pair": "Ti2–Ti3", "distance_Å": 6.29, "neighbours": 2, "spins": "opposed", "J_meV": -0.96}, {"pair": "Ti2–Ti3", "distance_Å": 8.43, "neighbours": 2, "spins": "opposed", "J_meV": 4.83}, {"pair": "Ti2–Ti3", "distance_Å": 8.43, "neighbours": 2, "spins": "opposed", "J_meV": 1.21}, {"pair": "Ti1–Ti3", "distance_Å": 2.81, "neighbours": 4, "spins": "opposed", "J_meV": -2.31}, {"pair": "Ti1–Ti1", "distance_Å": 3.97, "neighbours": 2, "spins": "parallel", "J_meV": 3.21}, {"pair": "Ti2–Ti2", "distance_Å": 3.97, "neighbours": 1, "spins": "parallel", "J_meV": -3.45}, {"pair": "Ti2–Ti2", "distance_Å": 3.97, "neighbours": 2, "spins": "parallel", "J_meV": -0.14}, {"pair": "Ti3–Ti3", "distance_Å": 3.98, "neighbours": 1, "spins": "parallel", "J_meV": 1.95}, {"pair": "Ti3–Ti3", "distance_Å": 3.98, "neighbours": 2, "spins": "parallel", "J_meV": 0.51}, {"pair": "Ti3–Ti3", "distance_Å": 4.96, "neighbours": 4, "spins": "parallel", "J_meV": 2.46}, {"pair": "Ti1–Ti2", "distance_Å": 3.98, "neighbours": 2, "spins": "parallel", "J_meV": 0.69}, {"pair": "Ti1–Ti2", "distance_Å": 5.62, "neighbours": 4, "spins": "parallel", "J_meV": -3.46}]}, "structure": {"cell": {"a": 3.974, "b": 8.185, "c": 11.936}, "sites": [["Ti", "2a", 0, 0, 0], ["Ti", "4i", 0, 0, 0.3334], ["Ti", "4j", 0.5, 0, 0.1669], ["Nb", "2d", 0.5, 0, 0.5], ["Al", "4h", 0, 0.2514, 0.5], ["Al", "8l", 0, 0.2493, 0.1675]], "relaxed_in": "r²SCAN", "starting_structure": "a guess, made by putting other elements into another crystal's structure, and relaxing or resizing it with learned potentials"}, "ground_state": {"method": "r²SCAN", "program": "dft", "energy_above_hull_meV_per_atom": 0, "magnetic_order": "ferrimagnetic", "kind_of_order_is_decided_in_this_method": false}, "notes_on_the_results": {"notes": ["In this calculation it is a metal. The moment on Nb (0.22 μB) counts as induced, and not as a spin. Induced moments are by Hirshfeld's partitioning.", "All of one atom's couplings add up to: Ti1 +28.2, Ti2 +20.1, Ti3 +27.1 meV. In such a sum each counts as positive where it favours this order. The model fades them out between 12 and 24 Å, and each sum is of the faded ones, though the chief couplings are given whole. Couplings that aren't listed change these sums markedly. In the model, parallel spins lie 14 meV per spin above this order, with the structure held.", "Cooled in UppASD, the model ends in a spiral or canted state, 3.2 meV per spin below this order. That gain is 20.7% of the cooled state's energy. In that state the Ti1–Ti2 pairs at 5.62 Å that are parallel in this order have a mean cosine of −0.81, and the Ti2–Ti3 pairs at 8.43 Å that are opposed in this order have a mean cosine of 0.00.", "In a classical Monte Carlo (UppASD) the cooled state orders at 84 K, against 121 K in mean field. Since that state isn't the collinear order that was calculated, neither of its temperatures is given as a value. Couplings from small turns may not hold so far from the calculated order, so they suggest only that turning some spins would lower it. Moments this small change their size as they turn, which the model leaves out, so the temperatures may be wrong by a factor of two or more.", "The response is on a k-mesh of 648 points, with a smearing of 0.1 eV.", "A metal's distant couplings converge slowly. In our test on 142 metals of up to 16 atoms, by the force theorem, a k-mesh 1.5 times as fine, with the couplings faded out by 36 Å, changed the mean-field temperature by a median 1%. It changed those stiffnesses and magnon speeds that we would give as values by a median 3%, and one in ten by over 14%, and it reversed the order's stability against small turns in 9 of the metals.", "The remaining notes are on the crystal's structure and ground state.", "The magnetic order is undecided, since the lowest states are too close to rank with confidence. Only some starts reach its moments, and DFT often gives such a metal moments that the real one lacks, so this one's may not be real."]}, "run_times": {"this_property": ["r²SCAN single point (12 atoms, 96 k-points, spin-polarised, light settings): 15 s on 4 vCPUs (AMD EPYC).", "r²SCAN single point with exchange couplings (12 atoms, 648 k-points, spin-polarised): 20 min on 16 vCPUs (Intel Xeon).", "UppASD, classical Heisenberg Monte Carlo temperature scan with the model's ground state (5 spins and 3,710 couplings per cell, supercells of some thousands of spins): 14 min on 4 vCPUs (AMD EPYC).", "Together these used 6.2 vCPU-hours."]}}